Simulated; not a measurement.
{"formula": "LiB15", "space_group": "Imma", "property": "orbital make-up of the electronic states", "method": {"name": "r²SCAN, with Löwdin's projections of the states", "program": "our DFT code", "known_error": "In our tests on 61 crystals, our DFT code and VASP agreed within 0.05 eV on a centre and 1 point on a share nine times in ten, but another choice of orbitals often changes a share by 10 to 60% of itself, and typically moves a centre by 0.1 eV, or by 0.3 for an early metal's d and 0.7 for a metal's p."}, "notes": ["Our DFT code projects the states on free atoms' orbitals, made orthogonal by Löwdin's method, and our own script averages over energy, so counts and shares are approximate.", "A shell's centre is the mean energy of the middle 80% of its filled states, over all its element's atoms, and its marks are the means around their 10% and 90% points. Its count includes its share of the bonds, so a formally empty shell has one too.", "Energies are from the Fermi level, and states are counted down to −17 eV. A shell may have gaps between its marks, so its centre is a mean and needn't be a level. Weight in a distant band can pull a mark far out, and the centre too.", "Densities of states are of both spins, and are converged to about 5%, except beside narrow peaks and in dips. Those at the Fermi level are averaged over about 0.1 eV, so beside a steep edge they take in its tail.", "The rest of the states lies in shells that aren't named, such as most elements' outer s, or in no orbital, as between the atoms. Most metals' empty p shells aren't projected on, so their neighbours' counts and shares take in part of that weight."], "caution": "The crystal's structure or ground state is in some doubt; see the notes after the results.", "values": {"filled_shells": {"B 2p": {"electrons_per_atom": 2.4, "centre_eV": -4.93, "lower_mark_eV": -11.1, "upper_mark_eV": -1.5}}, "states_at_the_fermi_level_per_eV_per_atom": 0.021, "mean_states_per_eV_per_atom_in_ranges_from_the_fermi_level": {"−1.5 to 0 eV": 0.16, "−0.3 to 0 eV": 0.025, "0 to 0.3 eV": 0.014, "0 to 1.5 eV": 0.048}, "shares_at_the_fermi_level_percent": {"B 2p": 95, "the rest": 5}, "states_at_the_fermi_level_per_eV_per_atom_of_its_element": {"B 2p": 0.021}}, "structure": {"cell": {"a": 5.841, "b": 10.181, "c": 8.35}, "sites": [["Li", "4e", 0, 0.25, 0.1773], ["B", "4e", 0, 0.25, 0.7566], ["B", "8h", 0, 0.1033, 0.6519], ["B", "8h", 0, 0.1479, 0.9024], ["B", "8h", 0, 0.1649, 0.4501], ["B", "16j", 0.1598, 0.0473, 0.3334], ["B", "16j", 0.2469, 0.0824, 0.5343]], "relaxed_in": "r²SCAN", "starting_structure": "a guess, made by putting other elements into another crystal's structure, and relaxing or resizing it with learned potentials"}, "ground_state": {"method": "r²SCAN", "program": "our DFT code", "energy_above_hull_meV_per_atom": 0, "magnetic_order": "none"}, "notes_on_the_results": {"notes": ["Within 1.5 eV of the Fermi level the density of states, per eV and atom and averaged over about 0.1 eV, is highest (0.38) at the lower end of that range. Within 1.5 eV of the Fermi level it is lowest (0.013) at +0.20 eV.", "The remaining notes are on the crystal's structure and ground state.", "The ground state's bands, in r²SCAN, touch or overlap only slightly, and that functional can close a real gap."]}, "run_times": {"this_property": ["Our DFT code, r²SCAN single point with density of states (32 atoms, 8×8×8 k-mesh, 14×14×14 k-mesh for the density of states): 2.0 min on 16 vCPUs (Intel Xeon)."]}}